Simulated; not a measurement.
{"formula": "Fr2TeCl4", "space_group": "I4/mmm", "property": "band gap", "method": {"name": "HSE06, without phonons or spin–orbit coupling, but for the values that name the coupling", "program": "dft", "known_error": "In our tests on 150 semiconductors to which it gave 1 to 4 eV, HSE06 missed the measured gap by 0.3 eV on average, and was up to about 1 eV too narrow in ionic ones."}, "notes": ["HSE06's band edges were sought on its k-mesh, at points where the ground state's bands lie at or near their edges, and where its own levels pointed to a narrower gap. So a place that symmetry doesn't fix is usually taken from those bands, and is only rough.", "The change that spin–orbit coupling makes to the gap is from HSE06 made self-consistent with it.", "Coordinates of k are in the reciprocal axes of the conventional cell.", "The remaining notes are on the crystal's structure and ground state.", "Nearly all the compounds of Fr from which the hull is built are copies of like elements' compounds, so a missing competing phase is likelier than usual."], "values": {"band_gap_eV": 3.25, "gap_type": "indirect", "valence_top_at": "zone-boundary point k = (0, 0, 1)", "conduction_bottom_at": "near k = (0.51, 0, 0)", "least_direct_gap_eV": 3.32, "least_direct_gap_at": "near k = (0.56, 0, 0)", "band_gap_with_spin_orbit_eV": 3.26, "least_direct_gap_with_spin_orbit_eV": 3.32}, "structure": {"cell": {"a": 7.61, "c": 9.507}, "sites": [["Fr", "4d", 0, 0.5, 0.25], ["Te", "2a", 0, 0, 0], ["Cl", "8h", 0.243, 0.243, 0]], "relaxed_in": "r²SCAN+rVV10", "starting_structure": "a guess, made by putting other elements into another crystal's structure, with its cell estimated from like compounds, by learned potentials and a fit to DFT's volumes"}, "ground_state": {"method": "r²SCAN+rVV10", "program": "dft", "energy_above_hull_meV_per_atom": 67, "band_gap_eV": 2.51, "band_gap_with_spin_orbit_eV": 2.5, "magnetic_order": "none"}, "run_times": {"this_property": ["HSE06 single point with band energies, 2 runs (7 atoms): 12 s (16 k-points, bands at 1 k-point) and 17 s (45 k-points, bands at 6 k-points) on 16 vCPUs (Intel Xeon).", "HSE06+SOC single point with band energies (7 atoms, 16 k-points, bands at 1 k-point): 4.0 min on 32 vCPUs (Intel Xeon).", "Together these used 2.2 vCPU-hours."]}}